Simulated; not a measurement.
{"formula": "Rb2BeH4", "space_group": "Pnma", "property": "band gap", "method": {"name": "HSE06, without phonons or spin–orbit coupling, but for the values that name the coupling", "program": "dft", "known_error": "In our tests on crystals other than halides to which it gave 4 to 6 eV, HSE06 missed 14 measured band gaps by 0.4 eV on average, nearly always too narrow, and 28 edges of absorption by as much, either way."}, "notes": ["HSE06's band edges were sought on its k-mesh, at points where the ground state's bands lie at or near their edges, and where its own levels pointed to a narrower gap. So a place that symmetry doesn't fix is usually taken from those bands, and is only rough.", "Coordinates of k are in the reciprocal axes of the conventional cell."], "values": {"band_gap_eV": 5.78, "gap_type": "indirect", "valence_top_at": "near k = (0, 0.17, 0.35)", "conduction_bottom_at": "near k = (0, 0.39, 0)", "least_direct_gap_eV": 5.82, "least_direct_gap_at": "near k = (0, 0.37, 0)", "band_gap_with_spin_orbit_eV": 5.78}, "structure": {"cell": {"a": 7.934, "b": 5.773, "c": 10.103}, "sites": [["Rb", "4c", 0.0158, 0.25, 0.1823], ["Rb", "4c", 0.344, 0.25, 0.9033], ["Be", "4c", 0.2524, 0.25, 0.585], ["H", "4c", 0.1947, 0.25, 0.4473], ["H", "4c", 0.436, 0.25, 0.5946], ["H", "8d", 0.1862, 0.0438, 0.6504]], "relaxed_in": "r²SCAN", "starting_structure": "a guess, made by putting other elements into another crystal's structure, and relaxing or resizing it with learned potentials"}, "ground_state": {"method": "r²SCAN", "program": "dft", "energy_above_hull_meV_per_atom": 0, "band_gap_eV": 5.16, "magnetic_order": "none"}, "notes_on_the_results": {"notes": ["Spin–orbit coupling doesn't change the gap in r²SCAN on this structure, and so is taken not to change HSE06's."]}, "run_times": {"this_property": ["HSE06 single point with band energies (28 atoms, 18 k-points, bands at 9 k-points): 25 s on 16 vCPUs (Intel Xeon).", "r²SCAN+SOC single point with band energies (28 atoms, 24 k-points, with a search for the band edges over many further k-points): 28 s on 16 vCPUs (AMD EPYC).", "Together these used 14 vCPU-minutes.", "Of these, the runs added for a study of the band edges with spin–orbit coupling (methods run: r²SCAN+SOC) used 7.5 vCPU-minutes.", "A calculation may also rest on runs that weren't added for it."]}}